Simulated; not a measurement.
{"material": "Fm-3m NiSi₂(111) on P-3m1 SnSe₂(0001)", "family": "metals on semiconductors and insulators", "design": {"substrate": "SnSe2", "film": "NiSi2", "fit": 1}, "method": "One abrupt interface between two stoichiometric slabs in vacuum, at 0 K, with the film strained to the substrate. Indices are on the axes of each space group's standard setting. Each crystal was relaxed beforehand in r²SCAN+rVV10 in VASP. The learned potential PET-MAD ranked its faces and endings, and with D3 chose the arrangement, and but for magnetic metals and some other magnets set the film's thinning and inner displacements and each slab's far face, which DFT holds as they are. r²SCAN+rVV10 in our DFT code (PAW, 480 eV, dipole correction) relaxed up to 6 Å on each side of the interface, and the same atoms of each slab alone, for up to three pairs of endings. The values are those of the pair with the highest work of separation less the cost of its two cuts, which is the potential's less what the bare slabs gain in DFT. Band edges are those of the unstrained bulk crystals in HSE06, plus any spin–orbit shift from r²SCAN in VASP, lined up by the atoms' potentials in each slab's middle, and followed to the interface along any field there.", "check_against_measurements": {"summary": "The barriers were compared with published measurements on 249 pairs, whatever face was measured and with a pair's two barriers related by its measured gap, and were 0.45 eV off for electrons and 0.53 for holes (root mean square), with the largest misses on wide gaps. Their differences between two substrates under one metal beat predicting none, though for electrons only narrowly without the gaps of over 5 eV, but those between two metals on one substrate didn't: they were 0.44 eV off against 0.38, though 70% of those measured at 0.2 eV or more had the right sign. The works were compared with those of 62 pairs, mostly from liquid drops on ceramics or glass and then raised by 28% (the median by which the solid metals' calculated surface energies exceed their liquids' measured surface tensions), and were 0.76 J/m² too high on average, most of all on nitrides, SiC and diamond, and their differences were worse than predicting none (1.04 against 0.54 J/m²). The dipole is unchecked. Where two metals' barriers were calculated to differ by 0.65 eV or more, the measured difference was typically a third of that, so a ranking of metals is the calculation's, and may not hold in real contacts. The 25 electron barriers that were calculated at 0.6 eV or less, with 1.5 eV or more for holes, were 0.5 eV too low on average. About a fifth of the library was added after this comparison: most of its magnets, ordered alloys and semimetals, every crystal of over 24 atoms, and those with Pr, Nd or a noble gas. Eleven electron barriers with those metals, seven of them Cr's, were then 0.77 eV off, or 0.43 without Cr on BN, which was 2.2 eV too low. Three more were stopped unfinished.", "properties": {"electron barrier": {"bar": "missed, with an error in a change of substrate of 0.63 eV, against a bar of 0.40 and 1.31 for predicting no change", "least_change_taken_as_resolved": "0.65 eV"}, "hole barrier": {"bar": "missed, with an error in a change of substrate of 0.80 eV, against a bar of 0.40 and 1.71 for predicting no change", "least_change_taken_as_resolved": "0.8 eV"}}, "failed": {"a barrier's change between two metals on one substrate": "an error of 0.44 eV, against a bar of 0.40 and 0.38 for predicting no change", "work of separation": "an error in a change of 1.04 J/m², against a bar of 0.45 and 0.54 for predicting no change"}}, "known_limit": "Against measurements of liquid metals on crystals with a gap, this method's works of separation did worse than predicting no change. They are those of ideal, clean faces, and can be many times the measured ones, above all on diamond, SiC and nitrides.", "warnings": ["Nothing tests how far the two crystals would react in time, or whether this interface could be grown. Other faces, endings or oxygen contents can give very different values."], "caution": "Some of these results are doubtful; see the notes after them.", "substrate": {"formula": "SnSe2", "space_group": "P-3m1", "lattice_lengths_A": [3.835, 3.835, 6.22], "face": "(0001)", "cells_in_the_ending": 1, "outer_planes_before_relaxing": "Se, Sn at 1.6 Å", "on_the_relaxed_bare_face": "each element's outermost atom lies at a depth of 0.0 Å for Se and 1.6 Å for Sn", "hse06_gap_eV": 1.27, "r2scan_rvv10_gap_without_spin_orbit_coupling_eV": 0.89, "spin_orbit_coupling_included": true, "bare_ionisation_energy_eV": 6.45, "bare_electron_affinity_eV": 5.18}, "film": {"formula": "NiSi2", "space_group": "Fm-3m", "lattice_lengths_A": [5.375, 5.375, 5.375], "face": "(111)", "cells_in_the_ending": 1, "outer_planes_before_relaxing": "Si, Ni at 0.8 Å, Si at 1.6 Å", "on_the_relaxed_bare_face": "each element's outermost atom lies at a depth of 0.0 Å for Si and 0.7 Å for Ni", "note": "The lattice lengths are the unstrained crystal's, and the bare levels the strained film's.", "bare_work_function_eV": 4.71}, "fit": "1 cell of NiSi₂(111) on 1 of SnSe₂(0001), with [01-1] along [11-20], in 12.7 Å² and 24 atoms; the film is strained by +0.9% and +0.9% in the plane and −0.4% along its normal", "values": {"electron_barrier_eV": 0.08, "hole_barrier_eV": 1.19, "work_of_separation_J_per_m2": 0.78, "shortest_distance_across_A": 2.34, "interface_dipole_eV": -0.55}, "standard_errors": {"electron_barrier_eV": 0.2, "hole_barrier_eV": 0.2, "interface_dipole_eV": 0.2}, "definitions": {"electron_barrier_eV": "The substrate's conduction edge less the Fermi level.", "hole_barrier_eV": "The Fermi level less the substrate's valence edge.", "work_of_separation_J_per_m2": "The energy to part the interface into two relaxed slabs, with the film still strained.", "shortest_distance_across_A": "The shortest distance between an atom of the substrate and one of the film.", "interface_dipole_eV": "How far joining raises the film's levels against the substrate's, from where a common vacuum level puts them.", "standard_errors": "Rough allowances for tied endings, a field in a slab, charge in r²SCAN's bands or a semimetal's gap on the k-mesh. They aren't statistical, and leave out the method's own error."}, "search": ["the learned potential PET-MAD, with D3's dispersion, relaxed 32 placings, and has a work of separation of 0.96 J/m² for this one", "SnSe₂ ends, before relaxing and in one cell of its face, in Se, Sn at 1.6 Å", "NiSi₂ ends, before relaxing and in one cell of its face, in Si, Ni at 0.8 Å, Si at 1.6 Å"], "other_endings": [], "bonding": "shortest distance across 2.34 Å (Si–Se, the film's atom first); contacts within 1.17 times their covalent radii and 0.7 Å of both atoms' shortest: Si–Se 7.9 per nm² at 2.34 Å", "structure": {"cell_A": [[3.834, 0.0, 0.0], [-1.917, 3.321, 0.0], [0.0, 0.0, 48.0]], "symbols": "Se Sn Se Se Sn Se Se Sn Se Se Sn Se Si Ni Si Si Ni Si Si Ni Si Si Ni Si", "substrate_atoms": 12, "positions_from_the_learned_potential_A": [[1.92, 1.11, 6.63], [0.01, 0.0, 8.2], [0.0, 2.22, 9.77], [1.92, 1.11, 12.81], [0.0, 0.0, 14.38], [0.0, 2.21, 15.96], [1.92, 1.11, 19.03], [0.0, 0.0, 20.6], [0.0, 2.21, 22.18], [1.92, 1.1, 25.04], [1.92, 3.3, 26.59], [0.0, 2.2, 28.38], [1.88, 1.14, 41.37], [3.8, 0.04, 40.62], [-0.04, 2.25, 39.92], [3.8, 0.04, 38.33], [-0.03, 2.25, 37.55], [1.88, 1.14, 36.82], [-0.04, 2.25, 35.24], [1.88, 1.14, 34.51], [3.8, 0.04, 33.75], [1.88, 1.15, 32.13], [3.8, 0.04, 31.5], [-0.04, 2.26, 30.68]], "relaxed_positions_A": [[1.92, 1.11, 6.63], [0.01, 0.0, 8.2], [0.0, 2.22, 9.77], [1.92, 1.11, 12.81], [0.0, 0.0, 14.38], [0.0, 2.21, 15.96], [1.92, 1.11, 19.03], [0.0, 0.0, 20.6], [0.0, 2.21, 22.18], [1.89, 1.12, 25.11], [1.89, 3.33, 26.66], [-0.05, 2.24, 28.4], [1.86, 1.16, 41.41], [3.77, 0.05, 40.66], [-0.06, 2.26, 39.96], [3.78, 0.05, 38.38], [-0.06, 2.26, 37.59], [1.86, 1.16, 36.86], [-0.03, 2.24, 35.27], [1.89, 1.14, 34.55], [3.81, 0.03, 33.78], [1.92, 1.12, 32.14], [3.84, 0.01, 31.54], [0.0, 2.23, 30.74]], "largest_force_eV_per_A": 0.013}, "notes_on_the_results": {"warnings": ["The Fermi level has reached r²SCAN's own conduction band, whose carriers hold it back, so the barriers are less sure. The edges are read just behind the relaxed atoms."]}, "run_times": ["structure search with the learned potential PET-MAD and D3 (24 atoms): 85 s on 16 vCPUs (Intel Xeon).", "r²SCAN+rVV10 potentials and edges of a bulk crystal in our DFT code (3 atoms): 5 s on 16 vCPUs (Intel Xeon).", "HSE06 band edges of a bulk crystal in our DFT code (3 atoms): 6 s on 16 vCPUs (AMD EPYC).", "r²SCAN+rVV10 relaxation of a slab in our DFT code, 3 runs (12 to 24 atoms): 15 to 115 s each on 16 vCPUs (AMD EPYC, Intel Xeon).", "r²SCAN+rVV10 single point of a slab in our DFT code, 3 runs (12 to 24 atoms): 15 to 82 s each on 16 vCPUs (AMD EPYC, Intel Xeon)."]}